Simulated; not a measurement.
{"formula": "Ag3PdF8", "space_group": "R-3m", "property": "magnetocrystalline anisotropy and orbital moments", "method": {"name": "r²SCAN with spin–orbit coupling, by second variation with a local stand-in for r²SCAN's exchange–correlation kernel in the spins' response", "program": "dft", "known_error": "On 20 ferromagnetic metals in our tests, given their measured structures and orders, it had the measured easy direction for 15 and the anisotropy constant within a factor of two for 10, but another order can reverse its sign."}, "notes": ["These values belong to the calculated collinear order, which may well not be the real one, and another order would have others.", "The finest k-mesh has 2,048 points, with 98 empty bands and a smearing of 0.1 eV.", "An element's sites are numbered as they come in the structure.", "The remaining notes are on the crystal's structure and ground state.", "Without a U, r²SCAN can turn an insulating oxide or halide with moments into a metal.", "r²SCAN can give a metal moments that are too large, or that the real one lacks, and can choose the wrong order."], "caution": "The crystal's structure or ground state is in some doubt; see the notes after the results.", "values": {"anisotropy_constant_MJ_per_m3": null}, "structure": {"cell": {"a": 7.495, "c": 10.135}, "sites": [["Ag", "9d", 0.5, 0, 0.5], ["Pd", "3b", 0, 0, 0.5], ["F", "6c", 0, 0, 0.1514], ["F", "18h", 0.1248, 0.8752, 0.6056]], "relaxed_in": "r²SCAN", "starting_structure": "a guess, made by putting other elements into another crystal's structure, and relaxing or resizing it with learned potentials"}, "ground_state": {"method": "r²SCAN", "program": "dft", "energy_above_hull_meV_per_atom": 0, "magnetic_order": "ferromagnetic", "kind_of_order_is_decided_in_this_method": false}, "notes_on_the_results": {"notes": ["None of the figures below is given as a value, since it is an oxide or a halide that comes out as a metal, which is often false and then spoils the anisotropy.", "Spin–orbit coupling is added to the collinear state by second variation. In r²SCAN the spin moments within atomic spheres are Ag 0.22, F1 0.12 μB. The net spin moment gives μ₀M = 0.07 T.", "The easy axis comes out as c. Spins at right angles to it, along a, cost 0.56 meV per magnetic atom more, so K = 1.63 MJ/m³, to within about 0.06 from the k-points and their smearing.", "Orbital moments within atomic spheres, in second variation, with the spins along c and then along a, and positive where parallel to the atom's spin: Ag 0.096 and 0.048; F1 −0.018 and −0.005 μB.", "The remaining notes are on the crystal's structure and ground state.", "The magnetic order is undecided, since the lowest states are too close to rank with confidence.", "The ground state's Fermi level lies about 0.3 eV below a gap of about 0.6 eV, with 1 hole between them for every 12 atoms."]}, "run_times": {"this_property": ["r²SCAN single point with force-theorem magnetic anisotropy, 2 runs (12 atoms, 256 k-points, spin-polarised): 26 s and 67 s (2,048-point k-mesh for the non-self-consistent bands) on 16 vCPUs (AMD EPYC).", "pymatgen, Ewald sums of magnetic dipoles: 1 s on 4 vCPUs (AMD EPYC).", "Together these used 25 vCPU-minutes."]}}